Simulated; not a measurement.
{"formula": "BaY4Al5", "space_group": "P4/mmm", "property": "orbital make-up of the electronic states", "method": {"name": "r²SCAN, with Löwdin's projections of the states", "program": "our DFT code", "known_error": "In our tests on 61 crystals, our DFT code and VASP agreed within 0.05 eV on a centre and 1 point on a share nine times in ten, but another choice of orbitals often changes a share by 10 to 60% of itself, and typically moves a centre by 0.1 eV, or by 0.3 for an early metal's d and 0.7 for a metal's p."}, "notes": ["Our DFT code projects the states on free atoms' orbitals, made orthogonal by Löwdin's method, and our own script averages over energy, so counts and shares are approximate.", "A shell's centre is the mean energy of the middle 80% of its filled states, over all its element's atoms, and its marks are the means around their 10% and 90% points. Its count includes its share of the bonds, so a formally empty shell has one too.", "Energies are from the Fermi level, and states are counted down to −17 eV. A shell may have gaps between its marks, so its centre is a mean and needn't be a level. Weight in a distant band can pull a mark far out, and the centre too.", "Densities of states are of both spins, and are converged to about 5%, except beside narrow peaks and in dips. Those at the Fermi level are averaged over about 0.1 eV, so beside a steep edge they take in its tail.", "The rest of the states lies in shells that aren't named, such as most elements' outer s, or in no orbital, as between the atoms. Most metals' empty p shells aren't projected on, so their neighbours' counts and shares take in part of that weight.", "The empty d shell of Ba is projected on for the shares, and not for the counts.", "The d shells of Ba and Y are wide enough to take in part of the neighbours' states, so their weight in the filled states and at the Fermi level can be too high.", "These states are calculated without spin–orbit coupling, which would split Ba 5p."], "values": {"filled_shells": {"Ba 5p": {"electrons_per_atom": 5.9, "centre_eV": -13.98, "lower_mark_eV": -14.6, "upper_mark_eV": -13.4}, "Y 4d": {"electrons_per_atom": 2.2, "centre_eV": -2.1, "lower_mark_eV": -5.1, "upper_mark_eV": -0.4}, "Al 3p": {"electrons_per_atom": 2.3, "centre_eV": -2.02, "lower_mark_eV": -4.9, "upper_mark_eV": -0.6}}, "states_at_the_fermi_level_per_eV_per_atom": 0.45, "mean_states_per_eV_per_atom_in_ranges_from_the_fermi_level": {"−1.5 to 0 eV": 0.58, "−0.3 to 0 eV": 0.46, "0 to 0.3 eV": 0.45, "0 to 1.5 eV": 0.87}, "shares_at_the_fermi_level_percent": {"Y 4d": 43, "Al 3p": 29, "Ba 5d": 14, "the rest": 14}, "states_at_the_fermi_level_per_eV_per_atom_of_its_element": {"Ba 5d": 0.62, "Y 4d": 0.49, "Al 3p": 0.26}}, "structure": {"cell": {"a": 3.696, "c": 18.595}, "sites": [["Ba", "1a", 0, 0, 0], ["Y", "2g", 0, 0, 0.2173], ["Y", "2g", 0, 0, 0.4056], ["Al", "1d", 0.5, 0.5, 0.5], ["Al", "2h", 0.5, 0.5, 0.1306], ["Al", "2h", 0.5, 0.5, 0.3111]], "relaxed_in": "r²SCAN", "starting_structure": "a guess, made by putting other elements into a known structure and scaling its cell"}, "ground_state": {"method": "r²SCAN", "program": "our DFT code", "energy_above_hull_meV_per_atom": 105, "magnetic_order": "none"}, "notes_on_the_results": {"notes": ["Within 1.5 eV of the Fermi level the density of states, per eV and atom and averaged over about 0.1 eV, is highest (1.30) at +0.85 eV. Within 1.5 eV of the Fermi level it is lowest (0.43) at +0.25 eV."]}, "run_times": {"this_property": ["Our DFT code, r²SCAN single point with density of states, 2 runs (10 atoms, 300 k-points, 1,296-point k-mesh for the density of states): 15 to 17 s each on 16 vCPUs (AMD EPYC).", "Of these, the runs added for the analysis of the shells (methods run: r²SCAN) used 4.5 vCPU-minutes.", "Of these, the runs added for the analysis of the Fermi level (methods run: r²SCAN) used 4.0 vCPU-minutes.", "A calculation may also rest on runs that weren't added for it."]}}